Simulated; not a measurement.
{"formula": "Sr3Si5", "space_group": "P-62m", "property": "orbital make-up of the electronic states", "method": {"name": "r²SCAN, with Löwdin's projections of the states", "program": "our DFT code", "known_error": "In our tests on 61 crystals, our DFT code and VASP agreed within 0.05 eV on a centre and 1 point on a share nine times in ten, but another choice of orbitals often changes a share by 10 to 60% of itself, and typically moves a centre by 0.1 eV, or by 0.3 for an early metal's d and 0.7 for a metal's p."}, "notes": ["Our DFT code projects the states on free atoms' orbitals, made orthogonal by Löwdin's method, and our own script averages over energy, so counts and shares are approximate.", "A shell's centre is the mean energy of the middle 80% of its filled states, over all its element's atoms, and its marks are the means around their 10% and 90% points. Its count includes its share of the bonds, so a formally empty shell has one too.", "Energies are from the Fermi level, and states are counted down to −17 eV. A shell may have gaps between its marks, so its centre is a mean and needn't be a level. Weight in a distant band can pull a mark far out, and the centre too.", "Densities of states are of both spins, and are converged to about 5%, except beside narrow peaks and in dips. Those at the Fermi level are averaged over about 0.1 eV, so beside a steep edge they take in its tail.", "The rest of the states lies in shells that aren't named, such as most elements' outer s, or in no orbital, as between the atoms. Most metals' empty p shells aren't projected on, so their neighbours' counts and shares take in part of that weight.", "The empty d shell of Sr is projected on for the shares, and not for the counts.", "The d shell of Sr is wide enough to take in part of the neighbours' states, so its weight at the Fermi level can be too high."], "caution": "The crystal's structure or ground state is in some doubt; see the notes after the results.", "values": {"filled_shells": {"Si 3p": {"electrons_per_atom": 3.3, "centre_eV": -3.01, "lower_mark_eV": -7.3, "upper_mark_eV": -1.0}}, "states_at_the_fermi_level_per_eV_per_atom": 0.35, "mean_states_per_eV_per_atom_in_ranges_from_the_fermi_level": {"−1.5 to 0 eV": 0.33, "−0.3 to 0 eV": 0.26, "0 to 0.3 eV": 0.36, "0 to 1.5 eV": 0.45}, "shares_at_the_fermi_level_percent": {"Sr 4d": 46, "Si 3p": 44, "the rest": 9}, "states_at_the_fermi_level_per_eV_per_atom_of_its_element": {"Sr 4d": 0.43, "Si 3p": 0.25}}, "structure": {"cell": {"a": 7.193, "c": 4.545}, "sites": [["Sr", "3f", 0.3282, 0, 0], ["Si", "2d", "1/3", "2/3", 0.5], ["Si", "3g", 0.6595, 0, 0.5]], "relaxed_in": "r²SCAN", "starting_structure": "a guess, made by putting other elements into another crystal's structure, and relaxing or resizing it with learned potentials"}, "ground_state": {"method": "r²SCAN", "program": "our DFT code", "energy_above_hull_meV_per_atom": 12, "magnetic_order": "none"}, "notes_on_the_results": {"notes": ["Within 1.5 eV of the Fermi level the density of states, per eV and atom and averaged over about 0.1 eV, is highest (0.81) at the lower end of that range. Within 1.5 eV of the Fermi level it is lowest (0.12) at −0.55 eV.", "The remaining notes are on the crystal's structure and ground state.", "Learned potentials relaxed some other structures of this formula and put them higher, and DFT didn't calculate them, so one may still be lower."]}, "run_times": {"this_property": ["Our DFT code, r²SCAN single point with density of states, 2 runs (8 atoms, 288 k-points, 1,815-point k-mesh for the density of states): 15 s each on 16 vCPUs (AMD EPYC).", "Of these, the runs added for the analysis of the shells (methods run: r²SCAN) used 4.0 vCPU-minutes.", "Of these, the runs added for the analysis of the Fermi level (methods run: r²SCAN) used 4.0 vCPU-minutes.", "A calculation may also rest on runs that weren't added for it."]}}